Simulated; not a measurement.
{"formula": "K5NbO5", "space_group": "C2/c", "property": "band gap", "method": {"name": "HSE06, without phonons or spin–orbit coupling, but for the values that name the coupling", "program": "dft"}, "notes": ["HSE06's band edges were sought on its k-mesh, at points where the ground state's bands lie at or near their edges, and where its own levels pointed to a narrower gap. So a place that symmetry doesn't fix is usually taken from those bands, and is only rough.", "Coordinates of k are in the reciprocal axes of the conventional cell."], "structure": {"cell": {"a": 6.88, "b": 11.464, "c": 10.866, "beta": 108.07}, "sites": [["K", "4e", 0, 0.0647, 0.25], ["K", "8f", 0.1074, 0.1383, 0.5436], ["K", "8f", 0.1273, 0.4044, 0.0947], ["Nb", "4e", 0, 0.6518, 0.25], ["O", "4e", 0, 0.8193, 0.25], ["O", "8f", 0.154, 0.351, 0.6201], ["O", "8f", 0.218, 0.433, 0.8713]], "relaxed_in": "r²SCAN", "starting_structure": "a guess, made by putting other elements into another crystal's structure, and relaxing or resizing it with learned potentials"}, "values": {"band_gap_eV": 4.18, "gap_type": "indirect, but nearly direct", "valence_top_at": "near k = (0.56, 0, −0.57)", "conduction_bottom_at": "Γ", "least_direct_gap_eV": 4.2, "least_direct_gap_at": "Γ", "band_gap_with_spin_orbit_eV": 4.18}, "ground_state": {"method": "r²SCAN", "program": "dft", "energy_above_hull_meV_per_atom": 0, "band_gap_eV": 3.23, "magnetic_order": "none"}, "notes_on_the_results": {"notes": ["Spin–orbit coupling doesn't change the gap in r²SCAN on this structure, and so is taken not to change HSE06's."], "on_the_method": {"known_error": "In our tests on 35 oxides of early transition metals to which it gave over 4 eV, HSE06's gap was always wider than the measured one, mostly an edge of absorption, by 1.0 eV on average."}}, "run_times": {"this_property": ["HSE06 single point with band energies (22 atoms, 12 k-points, bands at 6 k-points): 32 s on 16 vCPUs (Intel Xeon).", "r²SCAN+SOC single point with band energies (22 atoms, 24 k-points, with a search for the band edges over many further k-points): 35 s on 16 vCPUs (Intel Xeon).", "Together these used 18 vCPU-minutes.", "Of these, the runs added for a study of the band edges with spin–orbit coupling (methods run: r²SCAN+SOC) used 9.3 vCPU-minutes.", "A calculation may also rest on runs that weren't added for it."]}}